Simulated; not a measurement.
{"material": "P4₂/mnm FeF₂(101) on P4₂/mnm MgF₂(101)", "family": "junctions of semiconductors and insulators", "design": {"substrate": "MgF2", "film": "FeF2", "fit": 1}, "method": "One abrupt interface between two stoichiometric slabs in vacuum, at 0 K, with the film strained to the substrate. Indices are on the axes of each space group's standard setting. Each crystal was relaxed beforehand in r²SCAN+rVV10 in VASP. The learned potential PET-MAD ranked its faces and endings, and with D3 chose the arrangement, and but for magnetic metals and some other magnets set the film's thinning and inner displacements and each slab's far face, which DFT holds as they are. r²SCAN+rVV10 in our DFT code (PAW, 480 eV, dipole correction) relaxed up to 6 Å on each side of the interface, and the same atoms of each slab alone, for up to three pairs of endings. The values are those of the pair with the highest work of separation less the cost of its two cuts, which is the potential's less what the bare slabs gain in DFT. Band edges are those of the unstrained bulk crystals in HSE06, plus any spin–orbit shift from r²SCAN in VASP, lined up by the atoms' potentials in each slab's middle, and followed to the interface along any field there.", "check_against_measurements": {"summary": "The valence offsets were compared with published measurements on 103 pairs, whatever face was measured, and the conduction offsets on 40, many of them derived from measured gaps. They were 0.91 and 0.93 eV off (root mean square). Half of the valence offsets were within 0.38 eV, but 19 missed by over 1 eV, and the worst by 3.9 eV. Sorted afterwards, those with a face that is said to be made neutral by a partly filled plane, or with a warning of a field, did no better than predicting no change, and those with a gap of over 6 eV were about 1.2 eV off. The work and the dipole are unchecked. About a fifth of the library was added after this comparison: most of its magnets, ordered alloys and semimetals, every crystal of over 24 atoms, and those with Pr, Nd or a noble gas.", "properties": {"valence offset": {"bar": "missed, with a mean error in a change of 0.92 eV, against a bar of 0.35 and 1.76 for predicting no change", "least_change_taken_as_resolved": "0.95 eV"}, "conduction offset": {"bar": "missed, with a mean error in a change of 0.70 eV, against a bar of 0.35 and 1.42 for predicting no change", "least_change_taken_as_resolved": "0.95 eV"}}}, "warnings": ["HSE06 can miss a magnet's gap by over 1 eV. It makes those of iron(III)'s and chromium(III)'s oxides too wide, and those of manganese(II)'s compounds too narrow.", "Nothing tests how far the two crystals would react in time, or whether this interface could be grown. Other faces, endings or oxygen contents can give very different values."], "caution": "Some of these results are doubtful; see the notes after them.", "substrate": {"formula": "MgF2", "space_group": "P4_2/mnm", "lattice_lengths_A": [4.586, 4.586, 3.027], "face": "(101)", "cells_in_the_ending": 1, "outer_planes_before_relaxing": "F₂, Mg₂ at 0.8 Å, F₂ at 1.5 Å, F₂ at 2.5 Å", "on_the_relaxed_bare_face": "each element's outermost atom lies at a depth of 0.0 Å for F and 0.8 Å for Mg", "hse06_gap_eV": 9.63, "r2scan_rvv10_gap_without_spin_orbit_coupling_eV": 8.14, "spin_orbit_coupling_included": false, "bare_ionisation_energy_eV": 10.65, "bare_electron_affinity_eV": 1.02}, "film": {"formula": "FeF2", "space_group": "P4_2/mnm", "lattice_lengths_A": [4.618, 4.618, 3.331], "face": "(101)", "cells_in_the_ending": 1, "outer_planes_before_relaxing": "F₂, Fe₂ at 0.8 Å, F₂ at 1.6 Å, F₂ at 2.7 Å", "on_the_relaxed_bare_face": "each element's outermost atom lies at a depth of 0.0 Å for F and 0.8 Å for Fe", "space_group_note": "The group is that without the spins. The cell was relaxed in a magnetic order of lower symmetry.", "note": "The lattice lengths are the unstrained crystal's, and the bare levels the strained film's.", "hse06_gap_eV": 3.71, "r2scan_rvv10_gap_without_spin_orbit_coupling_eV": 1.29, "spin_orbit_coupling_included": false, "bare_ionisation_energy_eV": 6.08, "bare_electron_affinity_eV": 2.37}, "fit": "1 cell of FeF₂(101) on 1 of MgF₂(101), with [010] along [010], in 25.2 Å² and 102 atoms; the film is strained by −0.7% and −3.5% in the plane and +2.2% along its normal", "values": {"valence_offset_eV": 4.63, "conduction_offset_eV": -1.29, "work_of_separation_J_per_m2": 1.72, "shortest_distance_across_A": 1.99, "interface_dipole_eV": 0.07, "alignment": "straddling (type I), with the lower conduction edge in FeF₂ and the higher valence edge in FeF₂"}, "standard_errors": {}, "definitions": {"valence_offset_eV": "The film's valence edge less the substrate's.", "conduction_offset_eV": "The film's conduction edge less the substrate's.", "work_of_separation_J_per_m2": "The energy to part the interface into two relaxed slabs, with the film still strained.", "shortest_distance_across_A": "The shortest distance between an atom of the substrate and one of the film.", "interface_dipole_eV": "How far joining raises the film's levels against the substrate's, from where a common vacuum level puts them."}, "search": ["the learned potential PET-MAD, with D3's dispersion, relaxed 32 placings, and has a work of separation of 1.82 J/m² for this one", "MgF₂ ends, before relaxing and in one cell of its face, in F₂, Mg₂ at 0.8 Å, F₂ at 1.5 Å, F₂ at 2.5 Å", "FeF₂ ends, before relaxing and in one cell of its face, in F₂, Fe₂ at 0.8 Å, F₂ at 1.6 Å, F₂ at 2.7 Å", "the potential has no spin, and was given Zn in place of Fe"], "other_endings": [], "bonding": "shortest distance across 1.99 Å (F–Mg, the film's atom first); contacts within 1.17 times their covalent radii and 0.7 Å of both atoms' shortest: F–Mg 7.9 per nm² at 1.99 Å, Fe–F 7.9 per nm² at 2.10 Å", "magnetism": ["bulk FeF₂ is antiferromagnetic, with 3.7 µB on Fe, which came lowest from 7 collinear starts in VASP's r²SCAN before it was relaxed; longer and non-collinear orders weren't tried, and the real crystal's may differ", "in our DFT code's spheres, which differ from VASP's, its magnetic atoms nearest the interface have 3.4 µB on Fe, against 3.3 µB on Fe at the bare face; inside the slab they have 3.4 µB on Fe", "FeF₂'s cells are counted as magnetic ones, and its slab's moments needn't cancel", "with spins started as in the bulk, the joined cell has 0.0 µB, and its parts 0.0"], "moments_of_the_structures_atoms_bohr_magnetons": [0.0, -0.0, -0.0, 0.0, 0.0, -0.0, -0.0, 0.0, 0.0, -0.0, -0.0, 0.0, 0.0, -0.0, -0.0, 0.0, -0.0, 0.0, 0.0, -0.0, 0.0, -0.0, 0.0, -0.0, -0.0, 0.0, 0.0, -0.0, -0.0, 0.0, 0.0, -0.0, -0.0, 0.0, 0.0, -0.0, 0.0, -0.0, -0.0, 0.0, -0.0, 0.0, -0.0, 0.0, 0.0, -0.0, 0.03, -0.03, 0.01, -0.01, 3.31, -3.31, -0.02, 0.02, -0.02, 0.02, 3.37, -3.37, -0.01, 0.01, -0.01, 0.01, 3.37, -3.37, -0.0, 0.0, -0.0, 0.0, 3.38, -3.38, -0.01, 0.01, -0.01, 0.01, 3.38, -3.38, -0.01, 0.01, -0.01, 0.01, 3.38, -3.38, -0.0, 0.0, -0.01, 0.0, 3.37, -3.37, -0.01, 0.01, -0.01, 0.01, 3.37, -3.37, -0.0, 0.0, -0.01, 0.01, 3.38, -3.38, 0.02, -0.02], "structure": {"cell_A": [[4.586, 0.0, 0.0], [0.0, 5.495, 0.0], [0.0, 0.0, 57.6]], "symbols": "F F Mg Mg F F F F Mg Mg F F F F Mg Mg F F F F Mg Mg F F F F Mg Mg F F F F Mg Mg F F F F Mg Mg F F F F Mg Mg F F F F Fe Fe F F F F Fe Fe F F F F Fe Fe F F F F Fe Fe F F F F Fe Fe F F F F Fe Fe F F F F Fe Fe F F F F Fe Fe F F F F Fe Fe F F", "substrate_atoms": 48, "positions_from_the_learned_potential_A": [[1.38, 5.0, 7.01], [0.91, 2.26, 7.01], [0.13, 0.72, 7.8], [2.16, 3.47, 7.8], [3.19, 1.84, 8.46], [3.69, 4.58, 8.47], [1.39, 3.35, 9.59], [0.9, 0.6, 9.59], [4.57, 4.5, 10.3], [2.31, 1.75, 10.3], [3.19, 0.16, 11.06], [3.69, 2.9, 11.06], [1.39, 1.68, 12.07], [0.9, 4.43, 12.07], [0.0, 2.84, 12.84], [2.29, 0.09, 12.84], [3.2, 4.0, 13.6], [3.68, 1.25, 13.6], [1.39, 0.01, 14.6], [0.9, 2.76, 14.6], [0.0, 1.17, 15.36], [2.29, 3.92, 15.36], [3.2, 2.33, 16.13], [3.68, 5.08, 16.13], [1.39, 3.84, 17.13], [0.9, 1.1, 17.13], [0.0, 5.0, 17.89], [2.29, 2.25, 17.89], [3.2, 0.66, 18.65], [3.68, 3.41, 18.65], [1.39, 2.18, 19.65], [0.9, 4.92, 19.65], [0.0, 3.33, 20.42], [2.29, 0.59, 20.42], [3.2, 4.49, 21.18], [3.68, 1.74, 21.18], [1.38, 0.52, 22.17], [0.91, 3.26, 22.17], [0.0, 1.68, 22.96], [2.29, 4.42, 22.96], [3.2, 2.84, 23.71], [3.68, 0.09, 23.71], [1.38, 4.34, 24.71], [0.92, 1.59, 24.71], [4.59, 0.01, 25.49], [2.29, 2.76, 25.49], [3.22, 1.19, 26.25], [3.66, 3.94, 26.25], [3.71, 4.43, 50.59], [3.17, 1.68, 50.59], [2.44, 3.24, 49.76], [4.45, 0.49, 49.76], [0.9, 2.12, 49.04], [1.4, 4.87, 49.04], [3.68, 0.63, 47.91], [3.21, 3.38, 47.9], [2.27, 4.98, 47.15], [0.04, 2.23, 47.15], [0.94, 3.8, 46.3], [1.36, 1.05, 46.3], [3.61, 2.34, 45.33], [3.27, 5.09, 45.33], [2.3, 1.17, 44.47], [0.0, 3.92, 44.47], [0.98, 5.49, 43.61], [1.32, 2.74, 43.61], [3.61, 4.22, 42.57], [3.27, 1.48, 42.57], [2.3, 3.05, 41.71], [0.0, 0.3, 41.71], [0.98, 1.88, 40.84], [1.32, 4.62, 40.84], [3.61, 0.61, 39.81], [3.27, 3.36, 39.81], [2.3, 4.93, 38.95], [0.0, 2.18, 38.95], [0.98, 3.76, 38.08], [1.32, 1.01, 38.08], [3.61, 2.49, 37.05], [3.27, 5.24, 37.05], [2.3, 1.31, 36.19], [0.0, 4.06, 36.19], [0.98, 0.14, 35.32], [1.32, 2.89, 35.32], [3.61, 4.37, 34.29], [3.27, 1.62, 34.29], [2.3, 3.2, 33.42], [0.0, 0.45, 33.42], [0.98, 2.02, 32.56], [1.32, 4.77, 32.56], [3.64, 0.58, 31.6], [3.24, 3.33, 31.6], [2.29, 4.9, 30.76], [0.01, 2.15, 30.77], [0.94, 3.72, 29.9], [1.35, 0.97, 29.91], [3.67, 2.24, 28.92], [3.22, 4.99, 28.92], [2.29, 1.08, 28.09], [4.59, 3.82, 28.09], [0.9, 5.43, 27.25], [1.39, 2.69, 27.25]], "relaxed_positions_A": [[1.38, 5.0, 7.01], [0.91, 2.26, 7.01], [0.13, 0.72, 7.8], [2.16, 3.47, 7.8], [3.19, 1.84, 8.46], [3.69, 4.58, 8.47], [1.39, 3.35, 9.59], [0.9, 0.6, 9.59], [4.57, 4.5, 10.3], [2.31, 1.75, 10.3], [3.19, 0.16, 11.06], [3.69, 2.9, 11.06], [1.39, 1.68, 12.07], [0.9, 4.43, 12.07], [0.0, 2.84, 12.84], [2.29, 0.09, 12.84], [3.2, 4.0, 13.6], [3.68, 1.25, 13.6], [1.39, 0.01, 14.6], [0.9, 2.76, 14.6], [0.0, 1.17, 15.36], [2.29, 3.92, 15.36], [3.2, 2.33, 16.13], [3.68, 5.08, 16.13], [1.39, 3.84, 17.13], [0.9, 1.1, 17.13], [0.0, 5.0, 17.89], [2.29, 2.25, 17.89], [3.2, 0.66, 18.65], [3.68, 3.41, 18.65], [1.39, 2.18, 19.65], [0.9, 4.92, 19.65], [0.0, 3.33, 20.42], [2.29, 0.59, 20.42], [3.2, 4.5, 21.18], [3.68, 1.75, 21.18], [1.38, 0.52, 22.17], [0.91, 3.27, 22.17], [0.0, 1.69, 22.94], [2.29, 4.43, 22.94], [3.21, 2.86, 23.7], [3.67, 0.11, 23.7], [1.37, 4.36, 24.7], [0.92, 1.62, 24.7], [4.58, 0.04, 25.46], [2.3, 2.79, 25.46], [3.24, 1.25, 26.22], [3.64, 4.0, 26.22], [3.71, 4.23, 50.77], [3.17, 1.48, 50.77], [2.44, 3.04, 49.94], [4.45, 0.29, 49.94], [0.9, 1.92, 49.22], [1.4, 4.68, 49.22], [3.68, 0.43, 48.09], [3.21, 3.18, 48.09], [2.27, 4.78, 47.33], [0.03, 2.03, 47.33], [0.94, 3.6, 46.48], [1.36, 0.85, 46.48], [3.61, 2.14, 45.52], [3.27, 4.89, 45.51], [2.29, 0.97, 44.65], [0.0, 3.72, 44.65], [0.98, 5.3, 43.79], [1.32, 2.55, 43.79], [3.61, 4.02, 42.75], [3.27, 1.28, 42.75], [2.29, 2.85, 41.89], [0.0, 0.1, 41.89], [0.98, 1.68, 41.03], [1.32, 4.43, 41.03], [3.61, 0.41, 39.99], [3.27, 3.16, 39.99], [2.29, 4.73, 39.13], [0.0, 1.98, 39.13], [0.98, 3.56, 38.27], [1.32, 0.81, 38.26], [3.61, 2.29, 37.23], [3.27, 5.04, 37.23], [2.29, 1.12, 36.37], [0.0, 3.86, 36.37], [0.98, -0.05, 35.5], [1.32, 2.69, 35.5], [3.61, 4.17, 34.47], [3.27, 1.42, 34.47], [2.29, 3.0, 33.61], [0.0, 0.25, 33.61], [0.98, 1.83, 32.74], [1.32, 4.57, 32.74], [3.63, 0.46, 31.72], [3.26, 3.21, 31.73], [2.29, 4.83, 30.86], [0.01, 2.08, 30.86], [0.95, 3.71, 29.97], [1.35, 0.96, 29.97], [3.65, 2.22, 28.97], [3.23, 4.97, 28.97], [2.31, 1.1, 28.09], [4.57, 3.85, 28.09], [0.9, 5.52, 27.22], [1.39, 2.77, 27.22]], "largest_force_eV_per_A": 0.063}, "notes_on_the_results": {"warnings": ["FeF₂'s d shells can be filled in several ways of nearly equal energy, and no lower one was sought, in the bulk or in a slab. Its gap and the work are less sure for that."]}, "run_times": ["structure search with the learned potential PET-MAD and D3 (102 atoms): 148 s on 16 vCPUs (Intel Xeon).", "r²SCAN+rVV10 potentials and edges of a bulk crystal in our DFT code, 2 runs (6 atoms): 3 to 6 s each on 16 vCPUs (AMD EPYC).", "HSE06 band edges of a bulk crystal in our DFT code, 2 runs (6 atoms): 5 to 11 s each on 16 vCPUs (AMD EPYC, Intel Xeon).", "r²SCAN+rVV10 relaxation of a slab in our DFT code, 3 runs (48 to 102 atoms): 37 to 840 s each on 16 vCPUs (AMD EPYC).", "r²SCAN+rVV10 single point of a slab in our DFT code, 3 runs (48 to 102 atoms): 36 to 426 s each on 16 vCPUs (AMD EPYC, Intel Xeon)."]}